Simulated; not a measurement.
{"material": "amorphous Si₄₅Y₃₉Ta₁₆ oxynitride with 25% N", "family": "silicate, aluminate and oxynitride glasses", "design": {"Al": 0, "Mg": 0, "Sr": 0, "La": 0, "Y": 39, "Sc": 0, "Ta": 16, "Ti": 0, "nitrogen": 25}, "nominal_atomic_percent": {"Si": 16.82, "Y": 14.58, "Ta": 5.98, "O": 46.97, "N": 15.66}, "method": "One small cell of this glass, which a learned potential quenched from the melt. r²SCAN in the DFT code relaxed the atoms without spin, in a cell whose volume the potential had set, and HSE06 was run on the result. A gap lies between a cell's highest filled and lowest empty levels at Γ, so tail and defect states count. The formation energy is from the elements' crystals and O₂ and N₂ molecules, with no correction. The quench is many orders of magnitude faster than any real melt's, and the glass has no hydrogen or pores, so a deposited film may be denser or lighter. This composition may crystallise, unmix or lose nitrogen when it is really melted.", "check_against_measurements": "None of these values has been checked against measurements.", "atoms_in_the_cell": {"N": 13, "O": 39, "Si": 14, "Ta": 5, "Y": 12}, "shows_crystalline_order": false, "formation_energy_ev_per_atom": -2.753, "r2scan_gap_ev": 2.394, "hse06_gap_ev": 3.283, "relaxation": {"converged": true, "steps": 11, "energy_change_ev": -0.268, "largest_force_left_ev_per_angstrom": 0.042}, "structure_from_the_learned_potential": {"cubic_cell_side_angstrom": 10.368, "positions_angstrom": {"N": [[5.424, 3.379, 9.855], [1.115, 6.302, 0.0], [2.275, 2.298, 5.068], [0.583, 0.547, 1.201], [6.372, 4.821, 7.56], [6.474, 7.637, 5.479], [3.62, 7.825, 10.075], [2.07, 0.047, 3.623], [1.836, 8.33, 1.838], [6.568, 9.796, 7.026], [0.57, 1.871, 9.183], [8.916, 8.98, 5.879], [0.27, 3.723, 0.503]], "O": [[6.156, 0.348, 9.605], [1.183, 4.294, 8.37], [5.211, 3.367, 4.087], [6.277, 2.083, 7.565], [0.113, 3.905, 5.688], [7.784, 2.78, 4.798], [5.053, 7.148, 7.896], [8.367, 1.691, 0.523], [2.745, 4.941, 4.565], [5.423, 6.486, 3.238], [10.316, 6.668, 8.037], [7.573, 0.557, 2.843], [8.928, 3.927, 8.661], [4.064, 3.535, 7.317], [3.273, 6.17, 1.632], [0.006, 9.212, 9.033], [5.228, 1.36, 1.419], [2.557, 6.47, 7.966], [10.022, 1.194, 4.53], [5.921, 8.959, 1.563], [6.935, 5.133, 4.65], [9.136, 6.231, 5.373], [3.137, 8.964, 7.566], [3.727, 7.244, 5.319], [7.653, 7.34, 7.902], [8.005, 7.262, 3.203], [8.454, 0.816, 8.31], [1.337, 0.345, 6.425], [3.147, 1.782, 9.786], [9.037, 5.752, 0.823], [0.961, 7.713, 5.004], [0.682, 5.421, 2.736], [6.71, 6.207, 9.931], [0.966, 2.748, 2.68], [7.458, 3.652, 2.391], [8.352, 9.42, 0.297], [3.31, 2.843, 1.548], [10.005, 9.123, 3.035], [5.324, 0.344, 4.615]], "Si": [[1.077, 9.673, 2.431], [6.391, 6.307, 8.324], [3.596, 7.687, 8.453], [5.488, 3.442, 8.135], [1.244, 0.887, 4.862], [10.358, 3.454, 9.193], [1.213, 5.923, 8.681], [2.415, 7.262, 0.729], [7.47, 8.41, 6.599], [4.42, 2.342, 0.353], [0.211, 5.321, 1.175], [6.766, 3.674, 3.864], [6.759, 6.743, 4.099], [6.824, 0.638, 8.168]], "Ta": [[9.497, 7.818, 4.45], [1.565, 2.176, 0.787], [9.66, 0.427, 9.797], [1.298, 3.799, 4.3], [6.825, 0.091, 1.106]], "Y": [[5.266, 6.998, 1.137], [7.572, 3.995, 0.186], [2.277, 2.211, 7.478], [4.63, 5.288, 5.679], [7.547, 0.562, 5.068], [3.982, 1.572, 3.526], [9.197, 2.013, 2.624], [4.646, 9.072, 5.854], [9.062, 7.478, 9.784], [8.509, 4.474, 6.373], [2.501, 6.935, 3.612], [0.876, 8.66, 7.03]]}}, "structure_relaxed_by_dft": {"cubic_cell_side_angstrom": 10.368, "positions_angstrom": {"N": [[5.445, 3.357, 9.839], [1.099, 6.309, 0.019], [2.301, 2.285, 5.1], [0.591, 0.554, 1.176], [6.389, 4.803, 7.541], [6.411, 7.574, 5.525], [3.631, 7.793, 10.1], [2.072, 0.063, 3.616], [1.816, 8.332, 1.843], [6.558, 9.788, 7.019], [0.595, 1.867, 9.163], [8.868, 8.987, 5.861], [0.247, 3.71, 0.514]], "O": [[6.193, 0.309, 9.618], [1.21, 4.319, 8.395], [5.225, 3.401, 4.06], [6.275, 2.048, 7.571], [0.099, 3.906, 5.597], [7.79, 2.795, 4.797], [4.975, 7.034, 7.912], [8.368, 1.695, 0.496], [2.765, 4.944, 4.588], [5.37, 6.489, 3.283], [10.192, 6.6, 8.062], [7.597, 0.552, 2.828], [8.944, 3.884, 8.651], [4.069, 3.513, 7.315], [3.252, 6.18, 1.669], [0.021, 9.199, 9.036], [5.27, 1.357, 1.402], [2.37, 6.702, 7.948], [10.034, 1.207, 4.524], [5.925, 8.938, 1.576], [6.976, 5.154, 4.615], [9.155, 6.277, 5.346], [3.228, 9.045, 7.596], [3.678, 7.266, 5.348], [7.599, 7.351, 7.934], [7.943, 7.348, 3.21], [8.463, 0.778, 8.312], [1.351, 0.319, 6.42], [3.166, 1.756, 9.764], [9.031, 5.736, 0.843], [0.934, 7.803, 4.988], [0.664, 5.406, 2.749], [6.692, 6.177, 9.945], [1.043, 2.74, 2.667], [7.461, 3.637, 2.377], [8.393, 9.448, 0.315], [3.325, 2.809, 1.524], [9.988, 9.179, 3.028], [5.371, 0.371, 4.6]], "Si": [[1.072, 9.681, 2.43], [6.367, 6.278, 8.342], [3.592, 7.737, 8.479], [5.498, 3.429, 8.117], [1.244, 0.882, 4.858], [0.017, 3.449, 9.195], [1.145, 5.949, 8.701], [2.406, 7.26, 0.746], [7.435, 8.388, 6.598], [4.434, 2.324, 0.342], [0.207, 5.312, 1.193], [6.785, 3.687, 3.856], [6.736, 6.764, 4.095], [6.826, 0.611, 8.178]], "Ta": [[9.473, 7.869, 4.418], [1.576, 2.17, 0.769], [9.656, 0.406, 9.784], [1.367, 3.775, 4.292], [6.822, 0.062, 1.124]], "Y": [[5.24, 6.946, 1.154], [7.605, 3.929, 0.177], [2.331, 2.133, 7.505], [4.665, 5.37, 5.659], [7.567, 0.58, 5.072], [4.018, 1.569, 3.509], [9.222, 2.011, 2.606], [4.653, 9.086, 5.821], [9.052, 7.468, 9.828], [8.548, 4.557, 6.352], [2.463, 6.942, 3.627], [0.953, 8.603, 7.021]]}}, "run_times": ["a learned potential's quench at 7 K/ps in LAMMPS, 4 melts to a run, 4 runs (399 to 401 atoms): 2,726 to 4,546 s each on 4 vCPUs (AMD EPYC, Intel Xeon).", "a learned potential's quench of 6 small cells in LAMMPS (83 atoms): 291 s on 4 vCPUs (AMD EPYC).", "r²SCAN relaxation, 6 runs (83 atoms): 76 to 144 s each on 16 vCPUs (AMD EPYC, Intel Xeon).", "r²SCAN single point, 6 runs (83 atoms): 9 to 27 s each on 16 vCPUs (Intel Xeon).", "HSE06 single point, 6 runs (83 atoms): 15 to 53 s each on 16 vCPUs (AMD EPYC, Intel Xeon)."]}